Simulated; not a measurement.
{"formula": "Cu6MnCm4S10", "space_group": "P-1", "property": "magnetic ground state among collinear orders", "method": {"name": "r²SCAN", "program": "dft", "known_error": "On compounds of Ce, Yb and the actinides in our tests, it told rightly whether a magnet has a net moment or is an antiferromagnet in 29 of 41, and gave moments to 30 of 43 that have no magnetic order."}, "notes": ["The moments are spins alone, and a site's is that within a sphere whose radius is about 0.4 of its atom's shortest bond.", "A label such as Cm1 counts that element's sites, in the structure's order.", "The values with spin–orbit coupling rest on a further run, with no atom moved and the spins started along c. All the others leave it out.", "Nearly all the compounds of Cm from which the hull is built are copies of like elements' compounds, so a missing competing phase is likelier than usual."], "caution": "Some of these results are doubtful; see the notes after them.", "values": {"magnetic_order": "antiferromagnetic", "kind_of_order_is_decided_in_this_method": true, "net_moment_μB_per_formula_unit": 0.0, "site_moments_μB": {"Mn": [4.3, -4.3], "Cm1": [6.7, -6.7], "Cm2": [6.69, -6.69]}, "with_spin_orbit": {"sizes_of_spin_moments_μB": {"Mn": 4.3, "Cm": 6.53}}, "without_it_on_the_same_k_points": {"sizes_of_spin_moments_μB": {"Mn": 4.3, "Cm": 6.69}}, "list_of_orders": [{"order": "the ground state's order (spins opposed in all of the Cm2–Mn pairs at 3.85 Å, all of the Cm1–Mn pairs at 3.95 Å, all of the Cm1–Cm1 pairs at 4.02 Å, all of the Cm2–Mn pairs at 4.12 Å, all of the Cm1–Cm2 pairs at 4.30 Å, none of the Cm1–Mn pairs at 5.23 Å, all of the Cm1–Cm2 pairs at 5.44 Å, none at 5.51 Å and all at 5.54 Å)", "energy_meV_per_magnetic_atom": -17.0}, {"order": "spins opposed in all of the Cm2–Mn pairs at 3.85 Å, all of the Cm1–Mn pairs at 3.95 Å, all of the Cm1–Cm1 pairs at 4.02 Å, none of the Cm2–Mn pairs at 4.12 Å, all of the Cm1–Cm2 pairs at 4.30 Å, none of the Cm1–Mn pairs at 5.23 Å, none of the Cm1–Cm2 pairs at 5.44 Å, all at 5.51 Å and all at 5.54 Å", "energy_meV_per_magnetic_atom": -16.5}, {"order": "spins opposed in all of the Cm2–Mn pairs at 3.85 Å, all of the Cm1–Mn pairs at 3.95 Å, all of the Cm1–Cm1 pairs at 4.02 Å, all of the Cm2–Mn pairs at 4.12 Å, none of the Cm1–Cm2 pairs at 4.30 Å, all of the Cm1–Mn pairs at 5.23 Å, none of the Cm1–Cm2 pairs at 5.44 Å, none at 5.51 Å and all at 5.54 Å", "energy_meV_per_magnetic_atom": -16.4}, {"order": "spins opposed in all of the Cm2–Mn pairs at 3.85 Å, all of the Cm1–Mn pairs at 3.95 Å, all of the Cm1–Cm1 pairs at 4.02 Å, none of the Cm2–Mn pairs at 4.12 Å, none of the Cm1–Cm2 pairs at 4.30 Å, all of the Cm1–Mn pairs at 5.23 Å, all of the Cm1–Cm2 pairs at 5.44 Å, all at 5.51 Å and all at 5.54 Å", "energy_meV_per_magnetic_atom": -15.7}, {"order": "Cm opposed to Mn (spins opposed in all of the Cm2–Mn pairs at 3.85 Å, all of the Cm1–Mn pairs at 3.95 Å, none of the Cm1–Cm1 pairs at 4.02 Å, all of the Cm2–Mn pairs at 4.12 Å, none of the Cm1–Cm2 pairs at 4.30 Å, all of the Cm1–Mn pairs at 5.23 Å, none of the Cm1–Cm2 pairs at 5.44 Å, none at 5.51 Å and none at 5.54 Å)", "energy_meV_per_magnetic_atom": -14.1}, {"order": "parallel spins", "energy_meV_per_magnetic_atom": 0}]}, "structure": {"cell": {"a": 6.497, "b": 7.134, "c": 8.713, "alpha": 83.75, "beta": 74.45, "gamma": 89.92}, "sites": [["Cu", "2i", 0.0638, 0.8417, 0.5507], ["Cu", "2i", 0.1558, 0.3987, 0.0728], ["Cu", "2i", 0.278, 0.6966, 0.1555], ["Mn", "1a", 0, 0, 0], ["Cm", "2i", 0.2255, 0.4283, 0.6692], ["Cm", "2i", 0.4339, 0.0887, 0.2551], ["S", "2i", 0.0291, 0.9094, 0.2829], ["S", "2i", 0.1781, 0.4064, 0.3339], ["S", "2i", 0.1986, 0.69, 0.909], ["S", "2i", 0.369, 0.2005, 0.9217], ["S", "2i", 0.4208, 0.7716, 0.4999]], "relaxed_in": "r²SCAN", "starting_structure": "a guess, made by putting other elements into another crystal's structure, with its cell estimated from like compounds, by learned potentials and a fit to DFT's volumes"}, "ground_state": {"method": "r²SCAN", "program": "dft", "energy_above_hull_meV_per_atom": 12}, "notes_on_the_results": {"notes": ["By their coarse meshes of k-points, the list's energies can be several meV off.", "Spins are opposed in all of the Cm2–Mn pairs at 3.85 Å and in all of the Cm1–Mn pairs at 3.95 Å. The pairs that S bridges at over 140° are Cm–S–Cm at 5.44 Å (144°) and 5.54 Å (149°), all opposed; and Cm–S–Cm at 5.51 Å (149°) and 5.90 Å (158°), all parallel.", "This is the lowest state found from 38 collinear starts. The list's distances and energies, per Mn or Cm atom, are from rougher runs with fewer k-points, on the structure relaxed from parallel spins. With the full k-points, and relaxed only where that promised a gain, this state lies 17.0 meV per Mn or Cm atom below parallel spins. Relaxing this order promised next to no gain, so its structure is the one to which the parallel start relaxed. The list leaves out further states, from −16.0 up.", "Without a U, the gap in r²SCAN of a compound with moments on an open d shell can be several times too narrow."]}}